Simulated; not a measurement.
{"subject": "Segregation of P to the Σ5 (210)[001] symmetric tilt boundary of W (bcc)", "series": ["Guests at the Σ5 (210)[001] symmetric tilt boundary of W (bcc), in which the guest changes", "P at the grain boundaries of W (bcc), in which the boundary changes", "P at the Σ5 (210)[001] symmetric tilt boundary of bcc metals, in which the host changes"], "method": "Plane-wave PAW r²SCAN, at a cutoff of 330 eV, with no spin–orbit coupling, zero-point energy or entropy. The periodic cell has 146 sites and one guest for every 0.90 nm² of the boundary, 7.1 Å from its images. Its size is fixed, and its second boundary, whose atoms are held, is 13.2 Å away. The learned potential PET-MAD proposed forms at the boundary from 106 starts. r²SCAN relaxed 7 of those forms, mostly the likeliest to be lowest. The perfect crystal, in a cell of 128 sites, was searched likewise. The starts had the guest both on sites and in holes, and an atom that it replaces goes to the perfect crystal. A guest beside a vacancy wasn't tried, and a large one may lie lower there. Relaxations ran to 0.015 eV/Å, looser than the program's default, on 4 k-points with a Gaussian smearing of 0.25 eV. Each energy is a single point on 24 k-points, at a smearing of 0.15 eV, with a search for lower electronic states, extrapolated to no smearing. In those the program solves a few k-points and interpolates to the rest, which isn't its default, and the search's trials take a coarser mesh. The other cells' meshes are about as dense. The other methods are such single points on r²SCAN's lowest structures, scaled to their own volume of W: PBEsol (330 eV, lengths × 0.9952) and RPBE (330 eV, lengths × 1.0091). Neighbours are an element's atoms up to 1.25 times as far as its nearest. A segregation energy is a form's energy less that of the guest's lowest form in the perfect crystal, so a negative one means that the boundary binds it. Whether the guest would dissolve or precipitate isn't tested.", "known_errors": "In our tests on 14 cases in metals, twice the area moved the lowest segregation energy by 0.04 eV on average (6% of the mean size, and at most 0.20 eV), and the change in the work of separation by 0.05 eV on average (5% of the mean size, and at most 0.39 eV). Harder searches on other potentials found a form over 0.05 eV lower, in the bulk or at the boundary, in none of 40 random cases, and on the faces in 1 of 40.", "lab_check": "This sort missed its lab check, of segregation energies in metals. Differences between guests' enthalpies in one metal were off by 0.43 eV, or 139% of their measured size. The median of three of our higher-energy boundaries stood for a polycrystal. Ours is the lowest site's energy at 0 K, while a measurement is made hot, and averages over many sites.", "clean_boundary": {"method": "r²SCAN", "crystal": "bcc", "sigma": 5, "disorientation_deg": 36.87, "energy_J_m2": 2.856, "excess_volume_A": 0.3, "work_of_separation_J_m2": 5.21, "roomiest_hole_radius_A": 2.09, "roomiest_hole_radius_in_the_bulk_A": 1.77, "repeat_in_coincidence_cells": 4, "found_by": "A search of 7,752 trials on interatomic potentials, ranked by the learned PET-MAD, varied the grains' slide, the boundary's number of atoms and its repeat, at the crystal's composition. r²SCAN relaxed the lowest candidates, and this is the lowest of those that ended soundly, or the simplest that ties with it. Another form lies within 3% of its energy."}, "doubts": ["Some of these results are doubtful; see the notes after them."], "in_the_perfect_crystal": [{"form": "in place of W", "r²SCAN": {"site_without_the_guest": {"neighbours": "14 W at a mean 2.92 Å", "Voronoi_volume_A3": 15.9}, "guest_to_neighbours_A": {"W": [2.73, 2.73, 2.73, 2.73, 2.74, 2.74, 2.74, 2.74, 3.17, 3.17, 3.17, 3.17, 3.17, 3.17]}, "guest_Voronoi_volume_A3": 15.8, "largest_move_of_the_host_A": 0.01, "guest_Bader_charge_e": -0.93}}], "at_the_boundary": [{"form": "in place of W, 0.7 Å from the plane", "such_places_per_nm2": 2.23, "r²SCAN": {"site_without_the_guest": {"neighbours": "9 W at a mean 2.77 Å", "Voronoi_volume_A3": 16.8}, "guest_off_that_site_A": 0.94, "guest_to_neighbours_A": {"W": [2.47, 2.47, 2.47, 2.49, 2.49, 2.58, 2.59, 2.62, 2.77, 3.09]}, "guest_Voronoi_volume_A3": 12.9, "largest_move_of_the_host_A": 0.88, "guest_Bader_charge_e": -1.3, "segregation_energy_eV": -3.5}}, {"form": "in place of W, 0.7 Å from the plane", "such_places_per_nm2": 1.11, "r²SCAN": {"site_without_the_guest": {"neighbours": "8 W at a mean 2.71 Å", "Voronoi_volume_A3": 16.7}, "guest_off_that_site_A": 1.26, "guest_to_neighbours_A": {"W": [2.46, 2.47, 2.47, 2.48, 2.51, 2.56, 2.6, 2.63, 2.76]}, "guest_Voronoi_volume_A3": 12.9, "largest_move_of_the_host_A": 1.01, "guest_Bader_charge_e": -1.3, "segregation_energy_eV": -3.49}}, {"form": "in place of W, 0.7 Å from the plane", "such_places_per_nm2": 2.23, "r²SCAN": {"site_without_the_guest": {"neighbours": "9 W at a mean 2.74 Å", "Voronoi_volume_A3": 16.1}, "guest_off_that_site_A": 0.71, "guest_to_neighbours_A": {"W": [2.46, 2.47, 2.48, 2.48, 2.5, 2.55, 2.57, 2.76, 2.96]}, "guest_Voronoi_volume_A3": 13.5, "largest_move_of_the_host_A": 0.47, "guest_Bader_charge_e": -1.25, "segregation_energy_eV": -3.36}}, {"form": "interstitial, 1.1 Å from the plane", "such_places_per_nm2": 2.23, "r²SCAN": {"nearest_site_of_the_clean_cell_A": 1.84, "guest_to_neighbours_A": {"W": [2.31, 2.31, 2.36, 2.37, 2.42, 2.43, 2.43, 2.71]}, "guest_Voronoi_volume_A3": 11.5, "largest_move_of_the_host_A": 0.57, "guest_Bader_charge_e": -1.43, "segregation_energy_eV": -2.22}}, {"form": "interstitial, 1.1 Å from the plane", "such_places_per_nm2": 2.23, "r²SCAN": {"nearest_site_of_the_clean_cell_A": 1.62, "guest_to_neighbours_A": {"W": [2.31, 2.31, 2.37, 2.37, 2.42, 2.43, 2.43, 2.72]}, "guest_Voronoi_volume_A3": 11.5, "largest_move_of_the_host_A": 0.87, "guest_Bader_charge_e": -1.43, "segregation_energy_eV": -2.19}}, {"form": "interstitial, 1.1 Å from the plane", "such_places_per_nm2": 2.23, "r²SCAN": {"nearest_site_of_the_clean_cell_A": 1.32, "guest_to_neighbours_A": {"W": [2.31, 2.31, 2.36, 2.37, 2.42, 2.43, 2.43, 2.72]}, "guest_Voronoi_volume_A3": 11.5, "largest_move_of_the_host_A": 1.21, "guest_Bader_charge_e": -1.43, "segregation_energy_eV": -2.16}}, {"form": "in place of W, 2.5 Å from the plane (the tightest site)", "such_places_per_nm2": 2.23, "r²SCAN": {"site_without_the_guest": {"neighbours": "13 W at a mean 2.87 Å", "Voronoi_volume_A3": 15.5}, "guest_off_that_site_A": 0.35, "guest_to_neighbours_A": {"W": [2.52, 2.55, 2.57, 2.62, 2.63, 2.65, 2.7, 3.0, 3.01]}, "guest_Voronoi_volume_A3": 15.0, "largest_move_of_the_host_A": 0.28, "guest_Bader_charge_e": -1.0, "segregation_energy_eV": -1.27}}], "lowest_form": {"segregation_energy_eV": {"r²SCAN": -3.5, "PBEsol": -3.14, "RPBE": -3.17}, "agreement": "The methods agree on the sign. In r²SCAN, PBEsol and RPBE the boundary binds the guest. They span 0.36 eV, or 10% of the largest."}, "cohesion": {"method": "The cell is parted at the weakest cut that was found for the clean boundary (others may be as weak) by 13 Å of vacuum, with a dipole correction, and relaxed. The change in the work of separation is the guest's energy on the faces less that in its lowest form at the boundary (Rice and Wang's measure), so a positive one strengthens it and a negative one embrittles it. This is ideal brittle parting, with no plasticity, and it matters only as far as the guest gathers there. r²SCAN relaxed 4 of the potential's forms on the faces.", "lab_check": "This sort passed its lab check, of the sign of a guest's effect on cohesion in metals. Most of those measurements are loose, and the size of the change is unchecked.", "with_the_guest_in_its_lowest_form_on_or_just_under_either_face": {"form": "0.3 Å beneath the outermost plane of a face, with one W site left empty 3.2 Å away", "r²SCAN": {"site_without_the_guest": {"neighbours": "7 W at a mean 2.81 Å"}, "guest_off_that_site_A": 3.23, "guest_to_neighbours_A": {"W": [2.49, 2.49, 2.52, 2.52, 2.63]}, "largest_move_of_the_host_A": 0.1, "guest_Bader_charge_e": -1.08, "change_in_work_function_eV": 0.05, "segregation_energy_eV": -5.17}}, "with_the_guest_left_where_that_cut_finds_it": {"form": "in place of W, 0.2 Å beneath the outermost plane of a face", "r²SCAN": {"site_without_the_guest": {"neighbours": "7 W at a mean 2.81 Å"}, "guest_to_neighbours_A": {"W": [2.49, 2.5, 2.55, 2.56, 2.7]}, "largest_move_of_the_host_A": 0.08, "guest_Bader_charge_e": -1.01, "change_in_work_function_eV": 0.03, "segregation_energy_eV": -4.49}, "change_in_work_of_separation_eV_per_guest": {"r²SCAN": -0.98, "PBEsol": -0.82, "RPBE": -0.88}}}, "structure": {"about": "The lowest form at the boundary, relaxed in r²SCAN, in Å, from the guest outwards. The boundary is normal to z.", "cell": [[12.676, 0.0, 0.0], [0.0, 7.086, 0.0], [0.0, 0.0, 26.468]], "atoms": "P 0.00 0.00 0.00; W -1.56 0.83 -1.73; W 1.55 0.83 -1.74; W -0.01 -1.71 1.78; W -2.28 0.58 0.81; W 2.29 0.58 0.79; W 1.55 -2.03 -0.35; W -1.57 -2.03 -0.34; W -0.01 2.62 0.00; W 0.00 -1.33 -2.43; W -0.01 1.04 2.91; W 3.19 -1.81 1.77; W -3.21 -1.81 1.78; W 0.00 1.55 -3.80; W 1.59 3.11 2.23; W -1.61 3.11 2.23; W 3.14 -1.31 -2.39; W -3.16 -1.31 -2.38; W 1.58 -1.10 3.80; W -1.61 -1.10 3.80; W 3.13 2.93 -0.76; W -3.14 2.92 -0.74; W 3.19 1.01 3.17; W -3.22 1.01 3.18; W -1.59 -0.59 -4.50; W 1.59 -0.59 -4.52; W -1.58 -3.47 -3.01; W 1.58 -3.47 -3.02; W 4.68 0.83 -1.60; W -4.71 0.82 -1.58; W -4.93 0.60 0.99; W 4.95 0.60 0.96; W 4.72 -1.84 -0.32; W -4.75 -1.84 -0.32; W -3.18 1.55 -3.74; W 3.17 1.55 -3.76; W -0.02 -3.27 4.43; W 1.55 1.70 5.17; W -1.59 1.70 5.18; W 0.00 -2.72 -5.17; W -0.02 -0.43 5.89; W 4.74 3.09 2.27; W -4.77 3.09 2.29; W 4.76 -1.14 3.84; W -4.78 -1.14 3.85; W 3.15 -3.28 4.48; W -3.19 -3.28 4.49; W -1.58 2.26 -5.88; W 1.60 2.27 -5.91; W -4.75 -0.58 -4.45; W 4.75 -0.58 -4.47; W 4.75 -3.45 -2.98; W -4.77 -3.45 -2.96; W 0.01 0.15 -6.62; W -3.17 -2.71 -5.14; W 3.17 -2.71 -5.16; W 3.15 -0.44 5.94; W -3.18 -0.44 5.96; W 6.33 -1.83 1.78; W 6.33 -1.29 -2.38; W 6.33 2.89 -0.70; W 6.32 1.01 3.23; W 1.56 -2.58 6.59; W 4.74 1.70 5.24; W -1.61 -2.57 6.60; W -4.77 1.69 5.25; W -3.17 0.15 -6.59; W 3.18 0.15 -6.62; W 6.33 1.55 -3.72; W -0.03 2.38 7.30; W -1.58 -1.98 -7.26; W 1.59 -1.97 -7.31; W -4.76 2.26 -5.84; W 4.75 2.27 -5.87; W 1.55 0.26 8.04; W -1.61 0.26 8.06; W 3.14 2.38 7.32; W -3.18 2.38 7.36; W 6.33 -3.28 4.51; W 4.73 -2.58 6.63; W 0.02 2.98 -8.02; W -4.77 -2.58 6.64; W 6.33 -2.71 -5.14; W 6.32 -0.45 5.98; W -4.76 -1.97 -7.23; W -0.03 -1.88 8.71; W 4.76 -1.97 -7.28; W -1.58 0.88 -8.73; W 1.60 0.91 -8.79; W -3.17 2.98 -7.97; W 6.34 0.16 -6.59; W 3.18 2.99 -8.03; W 4.73 0.26 8.07; W -4.77 0.26 8.09; W 3.14 -1.88 8.71; W -0.01 -1.24 -9.40; W -3.19 -1.88 8.76; W -4.75 0.88 -8.71; W -3.18 -1.26 -9.37; W 4.76 0.90 -8.75; W 6.33 2.38 7.37; W 3.19 -1.24 -9.41; W 1.55 3.06 9.42; W -1.62 3.07 9.47; W -0.03 0.95 10.19; W 6.33 2.98 -7.98; W -1.59 -3.39 -10.01; W 3.14 0.95 10.18; W -3.19 0.97 10.25; W 1.59 -3.34 -10.20; W 6.31 -1.88 8.76; W 1.56 -1.21 10.82; W 4.73 3.06 9.46; W -1.60 -1.19 10.85; W -4.77 3.07 9.50; W 0.04 1.66 -11.04; W -6.31 -1.25 -9.38; W -3.14 1.60 -10.94; W -4.75 -3.40 -9.98; W -1.61 -0.60 -11.45; W 1.57 -0.63 -11.47; W 3.16 1.70 -11.07; W 4.81 -3.37 -10.10; W 4.71 -1.19 10.84; W -4.79 -1.19 10.86; W -0.02 -3.35 11.47; W 6.32 0.96 10.23; W 3.14 -3.36 11.44; W -4.74 -0.55 -11.44; W 4.78 -0.59 -11.45; W -3.19 -3.30 11.67; W 1.53 1.60 12.40; W -1.65 1.66 12.50; W 6.33 1.63 -10.99; W -0.80 -3.12 -12.50; W 0.00 -0.60 12.91; W -3.30 -3.01 -12.18; W 1.70 -3.01 -12.82; W 3.13 -0.55 12.90; W -3.18 -0.63 12.93; W 4.74 1.63 12.45; W -4.77 1.70 12.54; W 6.26 -3.33 11.57; W 4.27 -3.02 -12.65; W -5.88 -3.02 -12.36; W 6.29 -0.59 12.91"}, "notes_on_the_results": {"doubts": ["A form that counts at the boundary moves three or more of the host's atoms by over 0.6 Å in this narrow cell, so its energy may depend on the coverage. "]}, "run_times": ["relaxations with the learned potential PET-MAD, which propose the guest's sites, 3 runs (128 to 146 atoms): 69 to 379 s each on 16 vCPUs (AMD EPYC, Intel Xeon).", "r²SCAN relaxation, 24 runs (128 to 147 atoms): 101 to 1,353 s each on 8 vCPUs (AMD EPYC, AMD EPYC 9755, Intel Xeon).", "r²SCAN single point, with a search for lower electronic states, in the DFT code, 2 runs (128 atoms): 31 to 33 s each on one H200.", "PBEsol stresses of the perfect crystal, for its lattice, in the DFT code (1 atoms): 4 s on 16 vCPUs (AMD EPYC).", "PBEsol single point, with a search for lower electronic states, in the DFT code, 2 runs (128 atoms): 14 to 23 s each on one H200.", "RPBE stresses of the perfect crystal, for its lattice, in the DFT code (1 atoms): 5 s on 16 vCPUs (AMD EPYC).", "RPBE single point, with a search for lower electronic states, in the DFT code, 2 runs (128 atoms): 12 to 14 s each on one H200.", "r²SCAN single point, with a search for lower electronic states, in the DFT code, 10 runs (146 to 147 atoms): 578 to 1,367 s each on 16 vCPUs (AMD EPYC, Intel Xeon).", "PBEsol single point, with a search for lower electronic states, in the DFT code (146 atoms): 393 s on 16 vCPUs (Intel Xeon).", "PBEsol single point, with a search for lower electronic states, in the DFT code, 4 runs (146 atoms): 22 to 31 s each on one H100.", "RPBE single point, with a search for lower electronic states, in the DFT code (146 atoms): 809 s on 16 vCPUs (Intel Xeon).", "RPBE single point, with a search for lower electronic states, in the DFT code, 4 runs (146 atoms): 19 to 33 s each on one H100.", "r²SCAN single point, with a search for lower electronic states, in the DFT code (146 atoms): 85 s on one H100."]}